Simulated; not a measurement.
{"series": "Adsorption of CO on hexagonal La₂O₃(0001)", "what_changes": "how the surface is ended", "about": "These values are gathered from the members' own records, and the series may have further members that aren't given here. A pair of members is compared in the methods that have both. The methods disagree on it if two put it in opposite orders, each by more than any stated margin, and it's otherwise too close to tell if one is within that margin. Signs are counted likewise. A percentage is null where the mean size is within the margin. Agreement between methods doesn't show that they're right.", "quantities": [{"quantity": "adsorption energy, in eV", "methods_and_checks": ["Plane-wave PAW DFT, with one adsorbate in a periodic slab's cell. A learned potential proposed the poses, r²SCAN+rVV10 relaxed the best, and the other functionals took its lowest structure, which they relaxed again on metals and left as it was elsewhere, so another form may be lower in them. Each value is for the lowest structure found in which the adsorbate stays whole, counted from the clean slab and the free adsorbate, and is negative for binding. A member that reacted in every start, or in effect in its lowest structure, is missing. Reactions weren't searched for and no barrier was calculated, so a member with no remark on a lower product may be only metastable too. Members can also differ in their cell, as each one's coverage shows, and unlike surfaces in their slab's thickness and in how fully they're ended."], "members": [{"member": "bare hexagonal La₂O₃(0001)", "note": "0.8 per nm²; C bonded to the surface's La at 2.92 Å", "r²SCAN+rVV10": -0.31, "rev-vdW-DF2": -0.27, "RPBE-D3": -0.2, "HSE06-D3": -0.32, "ωB97M-V": -0.27}, {"member": "fluorinated hexagonal La₂O₃(0001), with 15.0 F per nm²", "note": "0.8 per nm²; C bonded to the surface's La at 2.96 Å; counted from a metastable form of the clean slab; its class is unchecked against measurements", "r²SCAN+rVV10": -0.34, "rev-vdW-DF2": -0.3, "RPBE-D3": -0.22, "HSE06-D3": -0.34, "ωB97M-V": -0.34}, {"member": "hydroxylated hexagonal La₂O₃(0001), with 10.0 OH per nm²", "note": "0.8 per nm²; C bonded to the surface's La at 3.00 Å; counted from a metastable form of the clean slab; its class is unchecked against measurements", "r²SCAN+rVV10": -0.32, "rev-vdW-DF2": -0.26, "RPBE-D3": -0.18, "HSE06-D3": -0.3, "ωB97M-V": -0.26}], "agreement": {"margin": 0.05, "all methods": {"on_each_member's_sign": {"agree": 3, "disagree": 0}, "on_each_pair's_order": {"agree": 0, "disagree": 0, "too_close_to_tell": 3}}, "rev-vdW-DF2 against r²SCAN+rVV10": {"on_each_member's_sign": {"agree": 3, "disagree": 0}, "on_each_pair's_order": {"agree": 0, "disagree": 0, "too_close_to_tell": 3}, "mean_difference": 0.0467, "mean_absolute_difference_as_percent_of_the_mean_size": 14.4, "mean_absolute_difference_in_changes_between_members_as_percent_of_their_mean_size": null}, "RPBE-D3 against r²SCAN+rVV10": {"on_each_member's_sign": {"agree": 3, "disagree": 0}, "on_each_pair's_order": {"agree": 0, "disagree": 0, "too_close_to_tell": 3}, "mean_difference": 0.123, "mean_absolute_difference_as_percent_of_the_mean_size": 38.1, "mean_absolute_difference_in_changes_between_members_as_percent_of_their_mean_size": null}, "HSE06-D3 against r²SCAN+rVV10": {"on_each_member's_sign": {"agree": 3, "disagree": 0}, "on_each_pair's_order": {"agree": 0, "disagree": 0, "too_close_to_tell": 3}, "mean_difference": 0.00333, "mean_absolute_difference_as_percent_of_the_mean_size": 3.1, "mean_absolute_difference_in_changes_between_members_as_percent_of_their_mean_size": null}, "ωB97M-V against r²SCAN+rVV10": {"on_each_member's_sign": {"agree": 3, "disagree": 0}, "on_each_pair's_order": {"agree": 0, "disagree": 0, "too_close_to_tell": 3}, "mean_difference": 0.0333, "mean_absolute_difference_as_percent_of_the_mean_size": 10.3, "mean_absolute_difference_in_changes_between_members_as_percent_of_their_mean_size": null}}}]}